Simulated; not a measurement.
{"formula": "Sn4Bi", "space_group": "R-3m", "property": "plasma frequency and Fermi velocity", "method": {"name": "r²SCAN+rVV10", "program": "The DFT code and BoltzTraP2 26.3.1", "known_error": "In our tests on 28 metals, its plasma frequencies missed the measured ones by 13% in the median and were mostly too high, most of all in the magnets Fe and FeSn, at 1.7 and 2.6 times the measured."}, "notes": ["BoltzTraP2 interpolated the bands from 8897 irreducible k-points. The sums over the Fermi surface are at 300 K, without spin–orbit coupling. The plasma frequency is Drude's, unscreened. All electrons are taken to have one mean free path λ, which isn't calculated. Correlations that make electrons heavier are left out."], "structure": {"cell": {"a": 3.462, "c": 40.177}, "sites": [["Sn", "6c", 0, 0, 0.1992], ["Sn", "6c", 0, 0, 0.4029], ["Bi", "3a", 0, 0, 0]], "relaxed_in": "r²SCAN+rVV10", "starting_structure": "a guess, made by putting other elements into another crystal's structure, and relaxing or resizing it with learned potentials"}, "values": {"plasma_frequency_eV": 9.5, "rms_fermi_velocity_1e5_m_per_s": 13.5, "resistivity_times_mean_free_path_1e-16_ohm_m2": 7.59, "lowest_plasma_frequency_eV": 8.66, "highest_plasma_frequency_eV": 9.89, "resistivity_times_mean_free_path_along_best_axis_1e-16_ohm_m2": 6.97, "resistivity_times_mean_free_path_along_worst_axis_1e-16_ohm_m2": 9.27}, "ground_state": {"method": "r²SCAN+rVV10", "program": "dft", "energy_above_hull_meV_per_atom": 208, "magnetic_order": "none"}, "notes_on_the_results": {"notes": ["The plasma frequency is 9.89 eV in the ab plane and 8.66 along c, with a root mean square of 9.50. On their own k-mesh, these sums have 0.53 states per eV and atom at the Fermi level.", "The resistivity times λ is 6.97 × 10⁻¹⁶ Ω m² in the ab plane and 9.27 along c, with a harmonic mean of 7.59."]}, "run_times": {"this_property": ["r²SCAN+rVV10 single point with band energies, 2 runs (5 atoms, 361 k-points): 10 s (bands at 165 k-points) and 12 s (bands at 72 k-points) on 4 vCPUs (AMD EPYC).", "r²SCAN+rVV10 single point with band energies, 13 runs (5 atoms, 361 k-points): from 9 s (bands at 484 k-points) to 27 s (bands at 2,224 k-points) on 16 vCPUs, summing to 3.6 min.", "BoltzTraP2, band interpolation and Boltzmann transport, 5 runs (5 atoms, 9 bands): from 13 s (72 irreducible k-points) to 67 s (2,940 irreducible k-points) on 4 vCPUs (Intel Xeon), summing to 2.2 min.", "BoltzTraP2, band interpolation and Boltzmann transport (5 atoms, 9 bands, 8,897 irreducible k-points): 6.3 min on 32 vCPUs (AMD EPYC).", "Together these used 4.5 vCPU-hours."]}}